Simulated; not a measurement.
{"property": "nucleation of a metal on a surface: a small cluster, flat against heaped", "metal": "Ru", "atoms": 5, "substrate": "hydroxylated α-Al₂O₃(0001), with 15.3 bridging OH per nm²", "series": ["Ru clusters on hydroxylated α-Al₂O₃(0001), with 15.3 bridging OH per nm², by the number of atoms", "Clusters of 5 atoms on hydroxylated α-Al₂O₃(0001), with 15.3 bridging OH per nm², by the metal", "Clusters of 5 Ru atoms, by the substrate"], "slab": "The slab was cut from the bulk crystal, with 4 Al–O₃–Al layers, of which the lowest is held. Each outer Al was replaced by three H. Its back is bare and relaxed. Its cell has 154 atoms.", "method": "Plane-wave PAW DFT, with a dipole correction, a 2×2 k-mesh and 0.03 eV of Gaussian smearing, from which the energies are extrapolated to none. r²SCAN+rVV10 (cutoff 570 eV) chose the structures. PBEsol (510 eV) and rev-vdW-DF2 (510 eV) relaxed those again wherever they give a value, with no wider search. All are on r²SCAN+rVV10's lattice. In the DFT code each final energy had a search for lower electronic states with collinear spins, which doesn't try every magnetic order. There is no spin–orbit, zero-point or thermal term, and no vibrations were calculated. The free atom is in each method's lowest state, which needn't be the real atom's.", "search": "The learned potentials PET-MAD-S v1.6.0 and PET-OMat-S v1.0.0 (with D3) and a third one relaxed 550 random, grown and altered starts, and any that split or came within 4.3 Å of its periodic image was dropped. r²SCAN+rVV10 at 450 eV on a 1×1 k-mesh shifted off Γ began to relax 15 of their low structures, and went on with 6, of which 3 had the full settings. A potential also chose some of the relaxations' steps, but every structure here ends on DFT's own forces (at most 0.06 eV/Å, or 0.08 in the other relaxed methods).", "definitions": "A cluster is heaped if an atom sits on top of others, or stands over 1.2 Å above one and clearly further from the slab, so an upright one counts. Any other is called flat, and can be tilted, puckered or even three-dimensional. Either may be a saddle. One under which a bond of the slab has parted counts apart, as reacted. Reactions, alloying and defects weren't searched for. But for their difference, the energies are of the lower of flat and heaped, and a positive binding is a gain.", "known_errors": "This method missed our own marks against measurements. In r²SCAN+rVV10, dimers' binding on metals had a median error of 47% (0.09 eV; always guessing the measured median gives 34%), too strong in 6 of 14, with the right sign in 10 of 11 changes over 0.1 eV. Lone atoms' binding, nearly all on metals, had a median error of 26% (0.53 eV; always guessing the measured median gives 15%), too strong in 21 of 26, with the right sign in 48 of 62 changes over 0.1 eV. Whether the flat cluster of six is the lower gave the observed wetting in 50 of 59 pairs, and wrongly said 'wets' in 9 and 'does not wet' in 0, while guessing that metals alone are wetted gets 50. No nitride, silica or passivated face was among these. A search of twice the effort from another seed, on 25 random pairs of this sort, ended over 0.1 eV lower for 8 of 129 structures and as much higher for 1 (by at most 1.2 eV, or 11% of that one's binding against free atoms). It found 6 forms that the first hadn't, and missed 3. With a denser mesh (and a metal one layer thicker) or a wider sheet, the binding per atom of 12 clusters of four against free atoms moved by at most 0.09 eV (2%). Heaped less flat moved by at most 0.11 eV (10% of its mean size), but for one case whose new search missed the lowest heap, by 2.0 eV.", "doubts": ["Some of these results are doubtful; see the notes after them."], "note": "Its flat form's atoms differ in height by 1.1 Å, so that form isn't a level layer.", "energies_eV": {"heaped less flat, for the whole cluster (positive if flat is lower)": {"r²SCAN+rVV10": -0.75, "PBEsol": -1.04, "rev-vdW-DF2": -0.94}, "binding per atom, against lone adatoms": {"r²SCAN+rVV10": 2.39, "PBEsol": 3.49, "rev-vdW-DF2": 3.15}, "binding of the last atom, against a lone adatom": {"r²SCAN+rVV10": 3.44, "PBEsol": 4.77, "rev-vdW-DF2": 4.25}, "energy per atom over the bulk metal": {"r²SCAN+rVV10": 3.28, "PBEsol": 3.36, "rev-vdW-DF2": 3.18}, "binding per atom, against free atoms": {"r²SCAN+rVV10": 3.4, "PBEsol": 4.41, "rev-vdW-DF2": 3.98}, "binding against two clusters, of 3 and 2 atoms": {"r²SCAN+rVV10": 3.87, "PBEsol": 5.67, "rev-vdW-DF2": 5.04}}, "agreement_on_the_sign": {"heaped less flat, for the whole cluster (positive if flat is lower)": "all 3 methods agree", "binding per atom, against lone adatoms": "all 3 methods agree"}, "structures_in_r²SCAN+rVV10": {"surface_cell_ang": [[12.58, 0.0], [-6.29, 10.89]], "flat": {"shape": "three-dimensional", "raised_atoms": 0, "distances_between_neighbours_ang": [2.25, 2.26, 2.26, 2.3, 2.34, 2.41, 3.24, 3.25], "each_atom's_nearest_in_the_slab_ang": ["O 2.30, H 2.30, H 2.56, H 2.64", "H 2.40", "H 2.51", "O 2.28, H 2.46", "O 2.32, H 2.42, H 2.62"], "heights_over_the_clean_slab's_highest_atom_but_H_ang": [2.17, 3.19, 3.25, 2.28, 2.26], "largest_move_of_a_slab_atom_but_H_ang": 0.16, "bader_charge_e": 0.08, "atoms'_Hirshfeld_moments_muB": [1.8, 0.9, 0.7, -1.7, -1.4], "moment_of_the_cell_muB": 0.0, "highest_filled_and_lowest_empty_level_on_the_mesh_from_the_vacuum_eV": [-4.2, -3.54], "binding_within_the_cluster_lifted_off_and_frozen_eV": 13.59, "binding_of_that_frozen_cluster_to_the_slab_eV": 2.64, "distance_to_its_periodic_image_ang": 8.8, "atoms_from_its_middle_ang": ["Ru -0.92 1.96 -0.46", "Ru 0.92 0.94 0.56", "Ru -1.27 -0.04 0.62", "Ru -0.40 -1.88 -0.35", "Ru 1.68 -0.98 -0.37"], "nearest_slab_atoms_ang": ["O -0.65 -1.86 -2.61", "O -1.40 2.78 -2.55", "H 0.61 0.92 -1.82", "O 2.31 -1.28 -2.58", "H 1.53 -0.73 -2.77", "H -0.09 -1.07 -2.65", "H -2.06 0.08 -1.76", "H -0.66 3.42 -2.65", "H 1.50 -3.48 -1.75", "H 1.51 2.97 -1.77", "O 0.50 0.71 -2.79", "H -3.04 -1.93 -1.78", "O -2.23 0.17 -2.73", "Al -1.07 1.26 -3.58", "H -3.84 2.52 -1.76", "H -0.94 -4.77 -1.80"]}, "heaped": {"shape": "three-dimensional", "raised_atoms": 3, "distances_between_neighbours_ang": [2.26, 2.27, 2.28, 2.29, 2.45, 2.47, 2.47, 2.47, 3.21, 3.23], "each_atom's_nearest_in_the_slab_ang": ["H 3.70", "H 3.27", "H 2.13, H 2.32, O 2.33, O 2.43, O 2.52", "O 2.25, H 2.38", "H 3.11"], "heights_over_the_clean_slab's_highest_atom_but_H_ang": [4.19, 3.82, 1.8, 2.19, 3.81], "largest_move_of_a_slab_atom_but_H_ang": 0.1, "bader_charge_e": 0.01, "atoms'_Hirshfeld_moments_muB": [1.6, 1.5, -0.4, -0.1, -0.4], "moment_of_the_cell_muB": 2.0, "highest_filled_and_lowest_empty_level_on_the_mesh_from_the_vacuum_eV": [-3.72, -3.15], "binding_within_the_cluster_lifted_off_and_frozen_eV": 14.39, "binding_of_that_frozen_cluster_to_the_slab_eV": 2.59, "distance_to_its_periodic_image_ang": 10.1, "atoms_from_its_middle_ang": ["Ru -0.26 -1.26 1.03", "Ru 1.52 0.08 0.66", "Ru 0.62 0.70 -1.36", "Ru -1.16 -0.67 -0.97", "Ru -0.71 1.15 0.65"], "nearest_slab_atoms_ang": ["H -0.70 2.07 -2.32", "O -1.60 -1.05 -3.15", "H 1.76 -1.03 -2.41", "O 1.31 -0.61 -3.16", "H -0.86 -0.43 -3.32", "O -0.62 1.66 -3.21", "O 1.92 1.98 -3.10", "H -2.95 0.77 -2.29", "H 0.42 -2.75 -2.29", "H 2.66 2.61 -2.97", "H -4.07 -1.17 -2.30", "H 0.61 3.79 -2.30", "Al 2.41 0.52 -4.10"]}}, "lone_adatom": {"binding_against_the_free_atom_eV": {"r²SCAN+rVV10": 1.01, "PBEsol": 0.92, "rev-vdW-DF2": 0.83}, "in_r²SCAN+rVV10": {"each_atom's_nearest_in_the_slab_ang": ["O 2.36, O 2.38, H 2.40, H 2.61"], "heights_over_the_clean_slab's_highest_atom_but_H_ang": [2.0], "largest_move_of_a_slab_atom_but_H_ang": 0.12, "bader_charge_e": 0.0, "atoms'_Hirshfeld_moments_muB": [3.7], "moment_of_the_cell_muB": 4.0, "highest_filled_and_lowest_empty_level_on_the_mesh_from_the_vacuum_eV": [-3.62, -2.26]}}, "free_atom's_unpaired_electrons": {"r²SCAN+rVV10": 4.0, "PBEsol": 4.0, "rev-vdW-DF2": 4.0, "HSE06+D3(BJ)": 4.0}, "bulk_metal_cohesive_energy_eV": {"r²SCAN+rVV10": 6.67, "PBEsol": 7.77, "rev-vdW-DF2": 7.16}, "clean_slab_in_r²SCAN+rVV10": {"band_edges_from_the_vacuum_on_a_3x3_mesh_through_Gamma_eV": [-5.57, -0.57]}, "other_runs": "Those of the lone adatom, the clean slab and the other references are in this pair's record of two atoms, and each smaller cluster's in its own.", "notes_on_the_results": {"doubts": ["With 1 Ru a reacted structure lies lower in r²SCAN+rVV10, so the intact ones that the energies use are only metastable.", "The program questioned the state or energy of the heaped cluster in r²SCAN+rVV10 (unconfirmed_state)."]}, "run_times": ["relaxations with a learned potential, and not DFT, 4 runs (159 atoms): 2 to 27 s each on one shared H100.", "search for a cluster's structures on the learned potential PET-MAD-S v1.6.0 (159 atoms): 1,491 s on 8 vCPUs (AMD EPYC).", "search for a cluster's structures on the learned potential PET-OMat-S v1.0.0 (159 atoms): 2,499 s on 8 vCPUs (AMD EPYC).", "r²SCAN+rVV10 points of a first look at a cluster (first steps chosen on PET-MAD-S v1.6.0, corrected to them), in the DFT code, 7 runs (159 atoms): 432 to 1,712 s each on 8 vCPUs (AMD EPYC, Intel Xeon).", "r²SCAN+rVV10 points of a first look at a cluster (first steps chosen on PET-OMat-S v1.0.0, corrected to them), in the DFT code, 4 runs (159 atoms): 379 to 946 s each on 8 vCPUs (AMD EPYC, Intel Xeon).", "r²SCAN+rVV10 points of a first look at a cluster, in the DFT code, 4 runs (159 atoms): 385 to 1,018 s each on 8 vCPUs (AMD EPYC, Intel Xeon).", "r²SCAN+rVV10 points that relax a cluster (first steps chosen on PET-MAD-S v1.6.0, corrected to them), in the DFT code, 3 runs (159 atoms): 125 to 445 s each on 8 vCPUs (AMD EPYC, Intel Xeon).", "r²SCAN+rVV10 points that relax a cluster, in the DFT code (159 atoms): 229 s on 8 vCPUs (Intel Xeon).", "r²SCAN+rVV10 points that relax a cluster (first steps chosen on PET-OMat-S v1.0.0, corrected to them), in the DFT code, 2 runs (159 atoms): 398 to 913 s each on 8 vCPUs (Intel Xeon).", "r²SCAN+rVV10 points that relax a cluster, with the search for lower states (first steps chosen on PET-MAD-S v1.6.0, corrected to them), in the DFT code, 2 runs (159 atoms): 1,879 to 3,944 s each on 16 vCPUs (AMD EPYC, Intel Xeon).", "r²SCAN+rVV10 points that relax a cluster, with the search for lower states, in the DFT code (159 atoms): 1,712 s on 16 vCPUs (AMD EPYC).", "PBEsol points that relax a cluster, with the search for lower states (first steps chosen on PET-MAD-S v1.6.0, corrected to them), in the DFT code, 2 runs (159 atoms): 410 to 940 s each on 16 vCPUs (AMD EPYC).", "rev-vdW-DF2 points that relax a cluster, with the search for lower states (first steps chosen on PET-MAD-S v1.6.0, corrected to them), in the DFT code, 2 runs (159 atoms): 781 to 1,094 s each on 16 vCPUs (AMD EPYC, Intel Xeon).", "r²SCAN+rVV10 single points of a cluster lifted off its slab, with the search for lower states, in the DFT code, 2 runs (5 atoms): 963 to 1,431 s each on 8 vCPUs (Intel Xeon)."]}